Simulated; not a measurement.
{"title": "Sb dissolved in IrAl", "series": ["Guests in IrAl, on the Al site", "Guests in IrAl, on the Ir site", "Sb in intermetallic compounds, on a host atom's site"], "method": "Plane-wave PAW DFT in our DFT code, in a neutral periodic cell of the ideal crystal, of fixed size, at 0 K, with no zero-point energy or spin–orbit coupling. The learned potential PET-OMat-S 1.0 proposed starting structures, and gives none of the values. r²SCAN relaxed them with quicker settings: a 2×2×2 k-mesh, a smearing of 0.2 eV, coarser grids, larger cores for a host's late metals, and plane waves that fade out around 390 eV. r²SCAN's energies are single points at those structures, on a 5×5×5 mesh (interpolated from a coarser one) with that cutoff at 570 eV and a search for lower electronic and magnetic states, and are extrapolated from a smearing of 0.1 eV to none. PBEsol, RPBE and optB86b-vdW gave single points on the coarse mesh, with spin only where r²SCAN has moments and with those structures stretched to each one's own lattice, and take r²SCAN's correction for the mesh.", "definitions": "A solution energy is that of putting one guest atom in the crystal, and is positive where that costs energy. The guest comes from rhombohedral Sb. A removed host atom joins its own pure element (face-centred cubic Ir; face-centred cubic Al), so energies for different sites aren't for one equilibrium. A relaxation volume is by how much the defect would swell a free crystal, from the cell's pressure. The strain energy is roughly what that swelling would take off the solution energy, and hasn't been taken off.", "known_errors": "These solution energies haven't been checked against measurements. In tests, a final mesh 1.6 times as dense moved 9 solution energies by 0.03 eV on average (0.9% of their size, and 0.06 eV at most). Cells of twice the size moved 15 solution energies by 0.05 eV on average (1.4% of their size, and 0.19 eV at most). VASP in our DFT code's place moved 9 solution energies by 0.01 eV on average (0.3% of their size, and 0.03 eV at most).", "doubts": ["Some of these results are doubtful; see the notes after them."], "host": {"name": "IrAl", "structure": "CsCl type", "space_group": "Pm-3m (221)", "r²SCAN lattice constants, Å": [2.994, 2.994, 2.994], "r²SCAN bulk modulus, GPa": 250, "supercell": "108 sites, at least 12.7 Å from their images", "formation energy, eV per atom": {"r²SCAN": -1.04, "PBEsol": -0.93, "RPBE": -0.92, "optB86b-vdW": -0.93}, "r²SCAN mean Bader charges, e": {"Ir": -2.33, "Al": 2.33}}, "sites": {"on the Ir site": {"solution energy, eV": {"against pure Ir": {"r²SCAN": 5.77, "PBEsol": 5.04, "RPBE": 5.02, "optB86b-vdW": 5.12}}, "agreement": "r²SCAN, PBEsol, RPBE and optB86b-vdW put it from 5.02 to 5.77 eV, a spread of 13% of r²SCAN's value.", "in r²SCAN": {"guest's nearest atoms' distances, Å": {"Al": [2.71, 2.71, 2.71, 2.72, 2.72, 2.72, 2.72, 2.72], "Ir": [3.0, 3.0, 3.01, 3.01, 3.01, 3.01]}, "guest's Bader charge, e": -0.62, "guest's Bader volume, Å³": 20.5, "guest's moment, μB": 0.0, "relaxation volume, Å³": 12.4, "those distances in the perfect crystal, Å": {"Al": [2.59, 2.59, 2.59, 2.59, 2.59, 2.59, 2.59, 2.59], "Ir": [2.99, 2.99, 2.99, 2.99, 2.99, 2.99]}, "guest's distance from the site, Å": 0.01, "largest move of a host atom, Å": 0.13, "strain energy of the fixed cell, eV": 0.08, "atoms around the guest (x y z from it, Å)": "Al -1.57 -1.56 -1.57; Al -1.57 -1.56 1.57; Al 1.57 -1.56 1.57; Al 1.57 -1.56 -1.57; Al -1.56 1.57 -1.57; Al -1.56 1.57 1.57; Al 1.57 1.57 1.57; Al 1.57 1.57 -1.57; Ir 0.00 -3.00 0.00; Ir -3.00 0.00 0.00; Ir 3.01 0.01 0.00; Ir 0.00 0.01 -3.01; Ir 0.00 0.01 3.01; Ir 0.00 3.01 0.00"}}, "on the Al site": {"solution energy, eV": {"against pure Al": {"r²SCAN": 4.97, "PBEsol": 4.44, "RPBE": 4.48, "optB86b-vdW": 4.6}}, "agreement": "r²SCAN, PBEsol, RPBE and optB86b-vdW put it from 4.44 to 4.97 eV, a spread of 11% of r²SCAN's value.", "in r²SCAN": {"guest's nearest atoms' distances, Å": {"Ir": [2.63, 2.63, 2.63, 2.63, 2.63, 2.63, 2.63, 2.63], "Al": [3.05, 3.05, 3.06, 3.06, 3.06, 3.06]}, "guest's Bader charge, e": 0.93, "guest's Bader volume, Å³": 13.4, "guest's moment, μB": 0.0, "relaxation volume, Å³": 9.9, "those distances in the perfect crystal, Å": {"Ir": [2.59, 2.59, 2.59, 2.59, 2.59, 2.59, 2.59, 2.59], "Al": [2.99, 2.99, 2.99, 2.99, 2.99, 2.99]}, "guest's distance from the site, Å": 0.0, "largest move of a host atom, Å": 0.06, "strain energy of the fixed cell, eV": 0.05, "atoms around the guest (x y z from it, Å)": "Ir -1.52 1.52 1.52; Ir -1.52 -1.52 -1.52; Ir 1.52 -1.52 1.52; Ir 1.52 1.52 -1.52; Ir -1.52 -1.52 1.52; Ir -1.52 1.52 -1.52; Ir 1.52 -1.52 -1.52; Ir 1.52 1.52 1.52; Al 3.05 0.00 0.00; Al 0.00 0.00 3.05; Al 0.00 0.00 -3.06; Al -3.06 0.00 0.00; Al 0.00 -3.06 0.00; Al 0.00 3.06 0.00"}}}, "notes_on_the_results": {"doubts": ["In r²SCAN this ideal crystal would gain by forming vacancies at any chemical potentials, so a real one probably differs from it, and nothing is given for an equilibrium.", "In r²SCAN the guest and a vacancy on the Ir sites still attract by 0.39 eV when 5.19 Å apart. If that comes from the cell's size, that site's solution, binding and activation energies are off by up to as much.", "In r²SCAN the guest and a vacancy on the Al sites still attract by 0.28 eV when 5.19 Å apart. If that comes from the cell's size, that site's solution, binding and activation energies are off by up to as much."]}, "run_times": ["r²SCAN relaxation of the perfect supercell, in our DFT code (108 atoms): 48 s on 16 vCPUs (AMD EPYC).", "r²SCAN single points at the full cutoff, on the fine mesh with a search for lower electronic states, and on the coarse mesh, in our DFT code, 3 runs (108 atoms): 36 to 43 s each on one H100.", "single points in PBEsol, RPBE, optB86b-vdW, in our DFT code, 3 runs (108 atoms): 11 to 13 s each on one H100.", "relaxations of a reference crystal or molecule in each functional, in our DFT code, 8 runs (1 to 6 atoms): 6 to 62 s each on 8 vCPUs (AMD EPYC).", "a search for single sites' forms with the learned potential PET-OMat-S 1.0, which only proposes structures, 2 runs (108 atoms): 42 to 44 s each on 4 vCPUs (AMD EPYC).", "r²SCAN relaxations of one site, in our DFT code, 2 runs (108 atoms): 36 to 53 s each on 8 vCPUs (AMD EPYC 9755)."]}